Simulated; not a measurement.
{"formula": "Nb9Ni4Si", "space_group": "I4/mcm", "property": "orbital make-up of the electronic states", "method": {"name": "r²SCAN, with Löwdin's projections of the states", "program": "our DFT code", "known_error": "In our tests on 61 crystals, our DFT code and VASP agreed within 0.05 eV on a centre and 1 point on a share nine times in ten, but another choice of orbitals often changes a share by 10 to 60% of itself, and typically moves a centre by 0.1 eV, or by 0.3 for an early metal's d and 0.7 for a metal's p."}, "notes": ["Our DFT code projects the states on free atoms' orbitals, made orthogonal by Löwdin's method, and our own script averages over energy, so counts and shares are approximate.", "A shell's centre is the mean energy of the middle 80% of its filled states, over all its element's atoms, and its marks are the means around their 10% and 90% points. Its count includes its share of the bonds, so a formally empty shell has one too.", "Energies are from the Fermi level, and states are counted down to −12 eV, or −17 for Nb 4d and Si 3p. A shell may have gaps between its marks, so its centre is a mean and needn't be a level. Weight in a distant band can pull a mark far out, and the centre too.", "Densities of states are of both spins, and are converged to about 5%, except beside narrow peaks and in dips. Those at the Fermi level are averaged over about 0.1 eV, so beside a steep edge they take in its tail.", "The rest of the states lies in shells that aren't named, such as most elements' outer s, or in no orbital, as between the atoms. Most metals' empty p shells aren't projected on, so their neighbours' counts and shares take in part of that weight."], "values": {"filled_shells": {"Nb 4d": {"electrons_per_atom": 4.3, "centre_eV": -2.22, "lower_mark_eV": -4.3, "upper_mark_eV": -0.5}, "Ni 3d": {"electrons_per_atom": 8.7, "centre_eV": -2.32, "lower_mark_eV": -3.6, "upper_mark_eV": -0.9}, "Si 3p": {"electrons_per_atom": 2.8, "centre_eV": -3.86, "lower_mark_eV": -7.3, "upper_mark_eV": -1.5}}, "states_at_the_fermi_level_per_eV_per_atom": 0.93, "mean_states_per_eV_per_atom_in_ranges_from_the_fermi_level": {"−1.5 to 0 eV": 1.05, "−0.3 to 0 eV": 0.76, "0 to 0.3 eV": 0.86, "0 to 1.5 eV": 0.8}, "shares_at_the_fermi_level_percent": {"Nb 4d": 65, "Ni 3d": 24, "Si 3p": 1, "the rest": 10}, "states_at_the_fermi_level_per_eV_per_atom_of_its_element": {"Nb 4d": 0.95, "Ni 3d": 0.79, "Si 3p": 0.075}}, "structure": {"cell": {"a": 13.101, "c": 5.014}, "sites": [["Nb", "4b", 0, 0.5, 0.25], ["Nb", "16k", 0.0701, 0.2934, 0], ["Nb", "16k", 0.0831, 0.8381, 0], ["Ni", "8e", 0.25, 0.25, 0.25], ["Ni", "8h", 0.131, 0.631, 0], ["Si", "4a", 0, 0, 0.25]], "relaxed_in": "r²SCAN", "starting_structure": "a guess, made by putting other elements into another crystal's structure, and relaxing or resizing it with learned potentials"}, "ground_state": {"method": "r²SCAN", "program": "our DFT code", "energy_above_hull_meV_per_atom": 29, "magnetic_order": "none"}, "notes_on_the_results": {"notes": ["Within 1.5 eV of the Fermi level the density of states, per eV and atom and averaged over about 0.1 eV, is highest (1.33) at −1.40 eV. Within 1.5 eV of the Fermi level it is lowest (0.56) at the upper end of that range."]}, "run_times": {"this_property": ["Our DFT code, r²SCAN single point with density of states (28 atoms, 8×8×8 k-mesh, 14×14×14 k-mesh for the density of states): 7.9 min on 16 vCPUs (Intel Xeon)."]}}